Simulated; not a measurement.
{"property": "energy of a planar fault in a random alloy", "host": "W", "host_structure": "bcc", "alloy": "W(1−x)Si(x) at x = 0.083", "fault": "midpoint of the slip by 1/2[1 -1 1] on (1 1 0)", "series": ["The midpoint of the slip by 1/2[1 -1 1] on (1 1 0) in bcc W(1−x)Si(x)", "The midpoint of the slip by 1/2[1 -1 1] on (1 1 0) in bcc W with a guest on a twelfth of the sites of W"], "definition": "The energy is the excess over the same cell before it slips, for each unit of area. The midpoint lies at or near the top of the slip's barrier. It's the mean over six planes, each slipped in turn, with no atoms changing places, and so with no segregation. The alloy is taken as random, in the host's structure, and needn't be stable so.", "method": "r²SCAN, with plane waves and PAW, in a leaning periodic cell of 72 atoms with no vacuum, and one fault in its 13 Å. The cell is a special quasirandom one of our own making, with as many guests in each plane, annealed so that their pairs, and the changes in those on slipping, are near a random alloy's. Its volume and atoms were relaxed. After each slip the atoms and the cell's height relaxed again, with each atomic plane's centre held sideways. The plane waves faded out smoothly about a cutoff of 330 eV, with Gaussian smearing of 0.2 eV, and energies are taken to zero width. It was relaxed on 3×3×2 k-points, and its energy is on 6×5×4. The DFT code's search for lower electronic states ran on each final structure, on the coarser mesh, and included magnetic ones. PBEsol and RPBE repeated every slip as single points on r²SCAN's structures, at 330 and 330 eV. The structures were scaled by 0.995 for PBEsol and 1.009 for RPBE, which brings the pure host to that functional's own volume. There is no spin–orbit coupling, and no vibration or temperature. r²SCAN took 3 such cells, from different seeds, and the energy is their mean. The other methods took the first alone, and add r²SCAN's change from that to the mean. The details below are the first's.", "known_errors": "The energy of slip hasn't been checked against measurements. Denser k-meshes moved three metallic alloys' energies by about 2 mJ/m² or less, which is up to a third of a small one. Six pure metals in this short cell were within 3 mJ/m² of their own records, which is 16% for Ag. Dilute cells from different seeds can be alike, and then understate the error. ", "fault_energy_mJ_per_m2": {"r2SCAN": 1606, "PBEsol": 1522, "RPBE": 1402}, "agreement": "The methods agree on the sign. They span 204, or 14% of their mean size.", "by_cell_r2SCAN_mJ_per_m2": [1608, 1605, 1605], "by_slip_mJ_per_m2": {"r2SCAN": [1556, 1608, 1642, 1622, 1646, 1577], "PBEsol": [1472, 1526, 1547, 1538, 1562, 1498], "RPBE": [1355, 1410, 1428, 1418, 1437, 1378]}, "standard_deviation_of_single_slips_r2SCAN_mJ_per_m2": 35.8, "at_the_fault_r2SCAN": {"on_the_coarser_mesh_mJ_per_m2": 1619, "expansion_along_the_normal_ang": 0.16, "bonds_across_a_plane": {"Si–W": {"count": 3.7, "mean_ang": 2.734}, "W–W": {"count": 20.2, "mean_ang": 2.764}}}, "before_the_slip_r2SCAN": {"a_ang": 3.149, "a_over_the_host's": 0.9938, "bonds_in_the_cell": {"Si–Si": {"count": 1.0, "mean_ang": 2.904}, "Si–W": {"count": 46.0, "mean_ang": 2.726}, "W–W": {"count": 241.0, "mean_ang": 2.727}}, "mean_bader_charges_e": {"W": 0.03, "Si": -0.37}, "cell_ang": [[7.273, -5.143, 0.0], [1.818, 10.286, 0.0], [0.0, 0.0, 13.362]], "atoms_ang": ["W 0.910 1.296 1.110", "W 7.258 -1.262 1.086", "W 3.636 1.256 1.099", "W 2.726 3.866 1.126", "W 6.367 1.297 1.115", "W 5.452 3.865 1.104", "W 1.832 6.457 1.111", "W 8.171 3.869 1.122", "W 4.550 6.455 1.122", "Si 1.789 -1.262 1.076", "W 5.438 -3.836 1.128", "W 4.538 -1.283 1.115", "W 0.018 -0.019 3.316", "W 6.372 -2.575 3.338", "W 2.731 -0.018 3.337", "W 1.816 2.567 3.325", "W 5.450 -0.024 3.337", "W 4.544 2.572 3.345", "W 0.915 5.141 3.360", "W 7.273 2.565 3.327", "W 3.659 5.168 3.338", "W 2.743 7.713 3.347", "W 6.351 5.150 3.364", "Si 3.704 -2.540 3.290", "W 0.915 1.287 5.570", "W 7.274 -1.291 5.569", "W 3.631 1.273 5.549", "W 2.757 3.851 5.592", "W 6.351 1.297 5.585", "W 5.465 3.852 5.570", "W 1.828 6.425 5.557", "W 8.187 3.855 5.573", "Si 4.522 6.377 5.649", "W 1.836 -1.312 5.560", "W 5.442 -3.849 5.548", "W 4.538 -1.302 5.574", "W -0.015 0.000 7.800", "W 6.358 -2.581 7.787", "W 2.734 0.010 7.788", "W 1.805 2.557 7.810", "W 5.456 -0.004 7.794", "Si 4.550 2.557 7.791", "W 0.908 5.143 7.793", "W 7.285 2.564 7.802", "W 3.630 5.130 7.809", "W 2.747 7.703 7.781", "W 6.341 5.129 7.782", "W 3.650 -2.595 7.829", "W 0.905 1.290 10.016", "W 7.243 -1.293 10.040", "W 3.650 1.274 10.040", "W 2.743 3.847 9.998", "W 6.353 1.300 10.005", "W 5.464 3.867 10.030", "W 1.818 6.426 10.032", "W 8.185 3.856 10.002", "W 4.543 6.427 10.024", "W 1.811 -1.282 10.023", "Si 5.455 -3.848 10.031", "W 4.537 -1.282 10.008", "W -0.015 0.006 12.249", "W 6.361 -2.561 12.250", "W 2.722 0.005 12.239", "W 1.814 2.571 12.248", "Si 5.446 0.000 12.256", "W 4.534 2.579 12.248", "W 0.921 5.143 12.234", "W 7.262 2.561 12.248", "W 3.643 5.157 12.260", "W 2.721 7.720 12.240", "W 6.361 5.146 12.247", "W 3.645 -2.547 12.247"]}, "run_times": ["r²SCAN relaxation of the perfect crystal, in the DFT code (1 atoms): 11 s on 8 vCPUs (AMD EPYC).", "r²SCAN relaxation and single point of the perfect alloy, in the DFT code, 3 runs (72 atoms): 559 to 783 s each on 16 vCPUs (AMD EPYC).", "r²SCAN relaxation and single point of the alloy, slipped on one plane, in the DFT code, 18 runs (72 atoms): 462 to 2,491 s each on 16 vCPUs (AMD EPYC, Intel Xeon).", "PBEsol search for the perfect crystal's volume, in the DFT code (1 atoms): 5 s on 8 vCPUs (AMD EPYC).", "PBEsol single points on r²SCAN's structures, in the DFT code, 7 runs (72 atoms): 217 to 585 s each on 16 vCPUs (AMD EPYC, Intel Xeon).", "RPBE search for the perfect crystal's volume, in the DFT code (1 atoms): 5 s on 8 vCPUs (AMD EPYC).", "RPBE single points on r²SCAN's structures, in the DFT code, 7 runs (72 atoms): 231 to 433 s each on 16 vCPUs (AMD EPYC, AMD EPYC 9755, Intel Xeon)."]}